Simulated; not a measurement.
{"series": "Competing phases: a (111) superlattice of rock-salt MgO and BeO, stress-free", "what_changes": "the number of planes of each", "about": "These values are gathered from the members' own records, and the series may have further members that aren't given here. A pair of members is compared in the methods that have both. The methods disagree on it if two put it in opposite orders, each by more than any stated margin, and it's otherwise too close to tell if one is within that margin. Signs are counted likewise. A percentage is null where the mean size is within the margin. Agreement between methods doesn't show that they're right.", "quantities": [{"quantity": "its energy over the compounds into which it could split, in meV per formula unit", "methods_and_checks": ["DFT in VASP at 0 K, in small ordered cells, from structures that the learned potential PET-MAD proposed. Each functional has its own relaxations, but for HSE06, which is on the r²SCAN+rVV10 structures. For such cells it has no check against measurements."], "members": [{"member": "5 and 1", "r²SCAN+rVV10": 148.1, "PBEsol": 143.1, "LDA": 148.2, "HSE06": 147.5}, {"member": "3 and 1", "note": "From some starts the learned potential relaxed the rock-salt cell into another structure, which it put about 46 meV per formula unit lower, so that cell is probably only metastable.", "r²SCAN+rVV10": 264.8, "PBEsol": 253.3, "LDA": 268.4, "HSE06": 257.2}, {"member": "2 and 1", "note": "From some starts the learned potential relaxed the rock-salt cell into another structure, which it put about 68 meV per formula unit lower, so that cell is probably only metastable. The rock-salt cell is far from the ideal phase, since no element of its cations has a mean coordination of over 5.2.", "r²SCAN+rVV10": 347.6, "PBEsol": 343.7, "LDA": 367.9, "HSE06": 339.1}, {"member": "4 and 2", "r²SCAN+rVV10": 223.2, "PBEsol": 214.4, "LDA": 226.1, "HSE06": 217.5}, {"member": "1 and 1", "note": "It has no value, as its own record explains."}], "agreement": {"margin": 1.5, "all methods": {"on_each_member's_sign": {"agree": 4, "disagree": 0}, "on_each_pair's_order": {"agree": 6, "disagree": 0}}, "PBEsol against r²SCAN+rVV10": {"on_each_member's_sign": {"agree": 4, "disagree": 0}, "on_each_pair's_order": {"agree": 6, "disagree": 0}, "mean_difference": -7.3, "mean_absolute_difference_as_percent_of_the_mean_size": 3.0, "mean_absolute_difference_in_changes_between_members_as_percent_of_their_mean_size": 4.2}, "LDA against r²SCAN+rVV10": {"on_each_member's_sign": {"agree": 4, "disagree": 0}, "on_each_pair's_order": {"agree": 6, "disagree": 0}, "mean_difference": 6.72, "mean_absolute_difference_as_percent_of_the_mean_size": 2.7, "mean_absolute_difference_in_changes_between_members_as_percent_of_their_mean_size": 9.6}, "HSE06 against r²SCAN+rVV10": {"on_each_member's_sign": {"agree": 4, "disagree": 0}, "on_each_pair's_order": {"agree": 6, "disagree": 0}, "mean_difference": -5.6, "mean_absolute_difference_as_percent_of_the_mean_size": 2.3, "mean_absolute_difference_in_changes_between_members_as_percent_of_their_mean_size": 4.0}}}]}